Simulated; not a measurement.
{"formula": "RbEuZrF7", "space_group": "Cmcm", "property": "orbital make-up of the electronic states", "method": {"name": "r²SCAN, with Löwdin's projections of the states", "program": "our DFT code", "known_error": "In our tests on 61 crystals, our DFT code and VASP agreed within 0.05 eV on a centre and 1 point on a share nine times in ten, but another choice of orbitals often changes a share by 10 to 60% of itself, and typically moves a centre by 0.1 eV, or by 0.3 for an early metal's d and 0.7 for a metal's p."}, "notes": ["Our DFT code projects the states on free atoms' orbitals, made orthogonal by Löwdin's method, and our own script averages over energy, so counts and shares are approximate.", "A shell's centre is the mean energy of the middle 80% of its filled states, over all its element's atoms, and its marks are the means around their 10% and 90% points. Its count includes its share of the bonds, so a formally empty shell has one too.", "What a shell has below the lowest energy that is counted, as in the 2s bands of N, O and F, is left out, so its count can be short.", "Energies are from the valence-band top, and states are counted down to −12 eV, or −17 for Rb 4p. A shell may have gaps between its marks, so its centre is a mean and needn't be a level. Weight in a distant band can pull a mark far out, and the centre too.", "The shares of the highest filled and the lowest empty state are means over any states that are degenerate with them. Those within 0.3 eV can differ, since a flatter band nearby can outweigh that state.", "The rest of the states lies in shells that aren't named, such as most elements' outer s, or in no orbital, as between the atoms. Most metals' empty p shells aren't projected on, so their neighbours' counts and shares take in part of that weight.", "The d shell of Eu is wide enough to take in part of the neighbours' states, so its weight in the filled states can be too high.", "These states are calculated without spin–orbit coupling, which would split Eu 4f and Rb 4p.", "The remaining notes are on the crystal's structure and ground state.", "r²SCAN can make the volume of a compound of divalent Eu 5% too small.", "r²SCAN puts europium's filled 4f states too high, so the real gap may be much wider than r²SCAN's.", "r²SCAN can choose the wrong magnetic order, or give one to a crystal that really has none."], "caution": "The crystal's structure or ground state is in some doubt; see the notes after the results.", "structure": {"cell": {"a": 7.203, "b": 11.366, "c": 8.781}, "sites": [["Rb", "4a", 0, 0, 0], ["Eu", "4c", 0, 0.3175, 0.25], ["Zr", "4c", 0, 0.7065, 0.25], ["F", "4c", 0, 0.5263, 0.25], ["F", "8f", 0, 0.2799, 0.5198], ["F", "8g", 0.1686, 0.859, 0.25], ["F", "8g", 0.2204, 0.152, 0.25]], "relaxed_in": "r²SCAN", "starting_structure": "a guess, made by putting other elements into another crystal's structure, and relaxing or resizing it with learned potentials"}, "values": {"filled_shells": {"Rb 4p": {"electrons_per_atom": 6.0, "centre_eV": -13.52, "lower_mark_eV": -13.6, "upper_mark_eV": -13.4}, "Eu 5d": {"electrons_per_atom": 0.6, "centre_eV": -8.45, "lower_mark_eV": -9.5, "upper_mark_eV": -7.1}, "Eu 4f": {"electrons_per_atom": 6.9, "centre_eV": -0.1, "lower_mark_eV": -0.2, "upper_mark_eV": 0.0}, "Zr 4d": {"electrons_per_atom": 1.5, "centre_eV": -9.1, "lower_mark_eV": -9.8, "upper_mark_eV": -7.8}, "F 2p": {"electrons_per_atom": 5.6, "centre_eV": -8.0, "lower_mark_eV": -9.2, "upper_mark_eV": -6.9}}, "shares_within_0.3_eV_of_the_valence_band_top_percent": {"Eu 4f": 98, "Zr 4d": 1, "F 2p": 1}, "shares_within_0.3_eV_of_the_conduction_band_bottom_percent": {"Zr 4d": 81, "F 2p": 13, "Eu 5d": 2, "Eu 4f": 1, "the rest": 3}, "shares_of_the_highest_filled_state_percent": {"Eu 4f": 98, "F 2p": 1, "Eu 5d": 1}, "shares_of_the_lowest_empty_state_percent": {"Zr 4d": 77, "Eu 5d": 9, "F 2p": 9, "Eu 4f": 2, "the rest": 3}, "other_spins_edge_below_the_valence_band_top_eV": 6.38, "other_spins_edge_above_the_conduction_band_bottom_eV": 0.1, "top_and_bottom_have_opposite_spins": false}, "ground_state": {"method": "r²SCAN", "program": "our DFT code", "energy_above_hull_meV_per_atom": 23, "magnetic_order": "ferromagnetic", "kind_of_order_is_decided_in_this_method": false}, "notes_on_the_results": {"notes": ["The highest energy at which Rb 4p holds most of the states is −13.37 eV, and the next band begins 3.30 eV above that.", "The remaining notes are on the crystal's structure and ground state.", "The magnetic order is undecided, since the lowest states are too close to rank with confidence."]}, "run_times": {"this_property": ["Our DFT code, r²SCAN single point with density of states (20 atoms, 100 k-points, 567-point k-mesh for the density of states, spin-polarised): 73 s on 16 vCPUs (Intel Xeon)."]}}